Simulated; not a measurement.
{"material": "amorphous Al₃₂Mg₂₉Si₂₃Sc₁₆ oxide", "family": "silicate, aluminate and oxynitride glasses", "design": {"Al": 32, "Mg": 29, "Sr": 0, "La": 0, "Y": 0, "Sc": 16, "Ta": 0, "Ti": 0, "nitrogen": 0}, "nominal_atomic_percent": {"Al": 12.96, "Mg": 11.74, "Si": 9.31, "Sc": 6.48, "O": 59.51}, "method": "One small cell of this glass, which a learned potential quenched from the melt. r²SCAN in the DFT code relaxed the atoms without spin, in a cell whose volume the potential had set, and HSE06 was run on the result. A gap lies between a cell's highest filled and lowest empty levels at Γ, so tail and defect states count. The formation energy is from the elements' crystals and O₂ and N₂ molecules, with no correction. The quench is many orders of magnitude faster than any real melt's, and the glass has no hydrogen or pores, so a deposited film may be denser or lighter. This composition may crystallise or unmix when it is really melted.", "check_against_measurements": "None of these values has been checked against measurements.", "atoms_in_the_cell": {"Al": 10, "Mg": 9, "O": 47, "Sc": 6, "Si": 7}, "shows_crystalline_order": false, "formation_energy_ev_per_atom": -3.128, "r2scan_gap_ev": 4.298, "hse06_gap_ev": 5.307, "relaxation": {"converged": true, "steps": 7, "energy_change_ev": -0.092, "largest_force_left_ev_per_angstrom": 0.042}, "structure_from_the_learned_potential": {"cubic_cell_side_angstrom": 9.874, "positions_angstrom": {"Al": [[5.262, 0.17, 9.525], [9.681, 8.305, 2.173], [1.656, 6.717, 4.203], [7.81, 4.523, 7.95], [6.67, 7.977, 2.875], [5.382, 1.786, 4.267], [7.699, 3.627, 3.099], [8.392, 5.823, 1.071], [4.045, 7.648, 8.194], [8.448, 0.86, 3.154]], "Mg": [[8.741, 7.355, 5.138], [1.269, 9.458, 5.172], [4.57, 4.111, 7.867], [2.582, 0.689, 8.32], [4.434, 7.955, 4.561], [8.814, 1.318, 9.254], [3.502, 8.746, 1.453], [4.724, 4.568, 3.443], [1.357, 3.848, 8.765]], "O": [[4.487, 2.585, 2.941], [4.95, 0.492, 7.805], [8.981, 1.176, 7.193], [6.815, 3.512, 1.544], [9.18, 1.472, 1.586], [4.339, 5.333, 1.624], [6.897, 7.455, 4.552], [6.659, 1.071, 0.204], [4.335, 5.962, 8.563], [5.006, 8.468, 2.684], [9.754, 0.712, 4.319], [9.103, 3.305, 4.22], [1.083, 1.636, 9.544], [4.884, 8.041, 6.66], [2.53, 8.188, 4.452], [4.373, 2.603, 5.539], [8.452, 6.004, 6.687], [0.141, 7.469, 3.647], [1.757, 3.189, 4.973], [2.091, 1.08, 6.334], [5.437, 0.199, 5.134], [3.746, 0.677, 0.439], [9.273, 9.138, 8.838], [6.578, 4.521, 4.079], [5.1, 8.257, 9.594], [7.071, 1.831, 3.631], [9.732, 8.58, 6.297], [0.876, 5.937, 8.245], [2.21, 4.296, 0.62], [2.547, 8.568, 8.348], [1.1, 9.424, 1.509], [5.061, 3.139, 9.555], [9.065, 4.591, 2.124], [9.579, 7.109, 0.905], [7.55, 5.579, 9.384], [2.795, 3.246, 7.521], [2.065, 5.488, 2.943], [7.212, 9.145, 7.025], [4.376, 5.955, 4.791], [0.941, 5.815, 5.523], [7.788, 3.021, 8.98], [2.484, 7.101, 0.836], [6.307, 4.445, 7.085], [1.793, 2.129, 2.183], [8.091, 9.077, 2.586], [6.989, 6.681, 1.747], [9.634, 3.911, 7.276]], "Sc": [[3.621, 2.613, 1.201], [5.661, 6.223, 0.246], [9.856, 2.25, 5.696], [0.826, 3.754, 3.106], [0.937, 7.71, 9.255], [6.173, 5.753, 5.55]], "Si": [[0.139, 5.496, 6.862], [5.672, 9.492, 6.619], [0.886, 1.17, 1.253], [8.805, 9.43, 7.298], [2.832, 2.547, 6.013], [6.577, 2.735, 0.178], [2.744, 5.622, 1.417]]}}, "structure_relaxed_by_dft": {"cubic_cell_side_angstrom": 9.874, "positions_angstrom": {"Al": [[5.277, 0.164, 9.529], [9.697, 8.291, 2.169], [1.687, 6.724, 4.209], [7.797, 4.53, 7.947], [6.672, 7.975, 2.874], [5.393, 1.8, 4.288], [7.699, 3.615, 3.082], [8.388, 5.829, 1.072], [4.031, 7.643, 8.205], [8.45, 0.835, 3.157]], "Mg": [[8.75, 7.36, 5.135], [1.271, 9.45, 5.198], [4.581, 4.105, 7.864], [2.625, 0.685, 8.318], [4.456, 7.964, 4.58], [8.787, 1.304, 9.26], [3.505, 8.743, 1.461], [4.718, 4.59, 3.428], [1.353, 3.848, 8.751]], "O": [[4.491, 2.582, 2.938], [4.911, 0.51, 7.824], [8.984, 1.175, 7.194], [6.814, 3.489, 1.536], [9.179, 1.476, 1.597], [4.336, 5.333, 1.617], [6.905, 7.444, 4.542], [6.678, 1.068, 0.184], [4.34, 5.964, 8.57], [5.008, 8.473, 2.693], [9.75, 0.713, 4.338], [9.103, 3.332, 4.221], [1.067, 1.629, 9.534], [4.86, 8.06, 6.669], [2.549, 8.201, 4.455], [4.365, 2.612, 5.539], [8.455, 5.978, 6.663], [0.164, 7.468, 3.648], [1.746, 3.155, 4.974], [2.102, 1.065, 6.352], [5.409, 0.202, 5.143], [3.757, 0.682, 0.447], [9.235, 9.141, 8.84], [6.554, 4.477, 4.061], [5.084, 8.258, 9.608], [7.076, 1.813, 3.632], [9.712, 8.578, 6.313], [0.873, 5.962, 8.232], [2.208, 4.305, 0.602], [2.533, 8.571, 8.365], [1.093, 9.432, 1.494], [5.064, 3.138, 9.561], [9.071, 4.583, 2.106], [9.588, 7.102, 0.902], [7.547, 5.588, 9.384], [2.804, 3.235, 7.525], [2.079, 5.48, 2.939], [7.184, 9.188, 7.044], [4.4, 5.958, 4.789], [0.965, 5.817, 5.528], [7.79, 3.027, 8.976], [2.486, 7.105, 0.839], [6.305, 4.444, 7.073], [1.791, 2.141, 2.168], [8.11, 9.06, 2.578], [6.984, 6.66, 1.76], [9.669, 3.919, 7.291]], "Sc": [[3.648, 2.616, 1.214], [5.666, 6.229, 0.243], [9.84, 2.25, 5.692], [0.817, 3.771, 3.117], [0.906, 7.729, 9.232], [6.2, 5.736, 5.514]], "Si": [[0.138, 5.498, 6.849], [5.636, 9.51, 6.639], [0.877, 1.182, 1.244], [8.784, 9.442, 7.3], [2.83, 2.528, 6.02], [6.579, 2.732, 0.165], [2.744, 5.622, 1.403]]}}, "run_times": ["a learned potential's quench at 7 K/ps in LAMMPS, 4 melts to a run, 4 runs (400 to 403 atoms): 5,198 to 5,277 s each on 4 vCPUs (AMD EPYC).", "a learned potential's quench of 6 small cells in LAMMPS (79 atoms): 226 s on 4 vCPUs (AMD EPYC).", "r²SCAN relaxation, 6 runs (79 to 84 atoms): 14 to 38 s each on 16 vCPUs (AMD EPYC).", "r²SCAN single point, 6 runs (79 to 84 atoms): 8 to 24 s each on 16 vCPUs (AMD EPYC, Intel Xeon).", "HSE06 single point, 6 runs (79 to 84 atoms): 30 to 86 s each on 16 vCPUs (AMD EPYC, Intel Xeon)."]}